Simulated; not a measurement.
{"material": "Pmmn Cu₃Al(100) on P-3m1 TiS₂(0001)", "family": "metals on semiconductors and insulators", "design": {"substrate": "TiS2", "film": "Cu3Al", "fit": 1}, "method": "One abrupt interface between two stoichiometric slabs in vacuum, at 0 K, with the film strained to the substrate. Indices are on the axes of each space group's standard setting. Each crystal was relaxed beforehand in r²SCAN+rVV10 in VASP. The learned potential PET-MAD ranked its faces and endings, and with D3 chose the arrangement, and but for magnetic metals and some other magnets set the film's thinning and inner displacements and each slab's far face, which DFT holds as they are. r²SCAN+rVV10 in our DFT code (PAW, 480 eV, dipole correction) relaxed up to 6 Å on each side of the interface, and the same atoms of each slab alone, for up to three pairs of endings. The values are those of the pair with the highest work of separation less the cost of its two cuts, which is the potential's less what the bare slabs gain in DFT. Band edges are those of the unstrained bulk crystals in HSE06, plus any spin–orbit shift from r²SCAN in VASP, lined up by the atoms' potentials in each slab's middle, and followed to the interface along any field there.", "check_against_measurements": {"summary": "The barriers were compared with published measurements on 249 pairs, whatever face was measured and with a pair's two barriers related by its measured gap, and were 0.45 eV off for electrons and 0.53 for holes (root mean square), with the largest misses on wide gaps. Their differences between two substrates under one metal beat predicting none, though for electrons only narrowly without the gaps of over 5 eV, but those between two metals on one substrate didn't: they were 0.44 eV off against 0.38, though 70% of those measured at 0.2 eV or more had the right sign. The works were compared with those of 62 pairs, mostly from liquid drops on ceramics or glass and then raised by 28% (the median by which the solid metals' calculated surface energies exceed their liquids' measured surface tensions), and were 0.76 J/m² too high on average, most of all on nitrides, SiC and diamond, and their differences were worse than predicting none (1.04 against 0.54 J/m²). The dipole is unchecked. Where two metals' barriers were calculated to differ by 0.65 eV or more, the measured difference was typically a third of that, so a ranking of metals is the calculation's, and may not hold in real contacts. The 25 electron barriers that were calculated at 0.6 eV or less, with 1.5 eV or more for holes, were 0.5 eV too low on average. About a fifth of the library was added after this comparison: most of its magnets, ordered alloys and semimetals, every crystal of over 24 atoms, and those with Pr, Nd or a noble gas. Eleven electron barriers with those metals, seven of them Cr's, were then 0.77 eV off, or 0.43 without Cr on BN, which was 2.2 eV too low. Three more were stopped unfinished.", "properties": {"electron barrier": {"bar": "missed, with an error in a change of substrate of 0.63 eV, against a bar of 0.40 and 1.31 for predicting no change", "least_change_taken_as_resolved": "0.65 eV"}, "hole barrier": {"bar": "missed, with an error in a change of substrate of 0.80 eV, against a bar of 0.40 and 1.71 for predicting no change", "least_change_taken_as_resolved": "0.8 eV"}}, "failed": {"a barrier's change between two metals on one substrate": "an error of 0.44 eV, against a bar of 0.40 and 0.38 for predicting no change", "work of separation": "an error in a change of 1.04 J/m², against a bar of 0.45 and 0.54 for predicting no change"}}, "known_limit": "Against measurements of liquid metals on crystals with a gap, this method's works of separation did worse than predicting no change. They are those of ideal, clean faces, and can be many times the measured ones, above all on diamond, SiC and nitrides.", "warnings": ["Nothing tests how far the two crystals would react in time, or whether this interface could be grown. Other faces, endings or oxygen contents can give very different values."], "caution": "Some of these results are doubtful; see the notes after them.", "substrate": {"formula": "TiS2", "space_group": "P-3m1", "lattice_lengths_A": [3.412, 3.412, 5.724], "face": "(0001)", "cells_in_the_ending": 1, "outer_planes_before_relaxing": "S, Ti at 1.4 Å, S at 2.8 Å", "on_the_relaxed_bare_face": "each element's outermost atom lies at a depth of 0.0 Å for S and 1.4 Å for Ti", "hse06_gap_eV": 0.61, "r2scan_rvv10_gap_without_spin_orbit_coupling_eV": 0.12, "spin_orbit_coupling_included": false, "bare_ionisation_energy_eV": 6.28, "bare_electron_affinity_eV": 5.67}, "film": {"formula": "Cu3Al", "space_group": "Pmmn", "lattice_lengths_A": [4.175, 5.096, 4.498], "face": "(100)", "cells_in_the_ending": 1, "outer_planes_before_relaxing": "Cu₃Al, Cu₃Al at 2.1 Å", "on_the_relaxed_bare_face": "each element's outermost atom lies at a depth of 0.0 Å for Al and 0.1 Å for Cu", "note": "The lattice lengths are the unstrained crystal's, and the bare levels the strained film's.", "bare_work_function_eV": 4.95}, "fit": "4 cells of Cu₃Al(100) on 9 of TiS₂(0001), with [01-2] along [11-20], in 90.7 Å² and 204 atoms; the film is strained by +0.4% and −1.5% in the plane and +0.4% along its normal", "values": {"electron_barrier_eV": 0.22, "hole_barrier_eV": 0.39, "work_of_separation_J_per_m2": 1.12, "shortest_distance_across_A": 2.25, "interface_dipole_eV": -0.94}, "standard_errors": {"electron_barrier_eV": 0.2, "hole_barrier_eV": 0.2, "interface_dipole_eV": 0.2}, "definitions": {"electron_barrier_eV": "The substrate's conduction edge less the Fermi level.", "hole_barrier_eV": "The Fermi level less the substrate's valence edge.", "work_of_separation_J_per_m2": "The energy to part the interface into two relaxed slabs, with the film still strained.", "shortest_distance_across_A": "The shortest distance between an atom of the substrate and one of the film.", "interface_dipole_eV": "How far joining raises the film's levels against the substrate's, from where a common vacuum level puts them.", "standard_errors": "Rough allowances for tied endings, a field in a slab, charge in r²SCAN's bands or a semimetal's gap on the k-mesh. They aren't statistical, and leave out the method's own error."}, "search": ["the learned potential PET-MAD, with D3's dispersion, relaxed 32 placings, and has a work of separation of 1.56 J/m² for this one", "TiS₂ ends, before relaxing and in one cell of its face, in S, Ti at 1.4 Å, S at 2.8 Å", "Cu₃Al ends, before relaxing and in one cell of its face, in Cu₃Al, Cu₃Al at 2.1 Å"], "other_endings": [], "bonding": "shortest distance across 2.25 Å (Cu–S, the film's atom first); contacts within 1.17 times their covalent radii and 0.7 Å of both atoms' shortest: Cu–S 8.8 per nm² at 2.25–2.50 Å, Al–S 4.4 per nm² at 2.39–2.47 Å", "structure": {"cell_A": [[10.237, 0.0, 0.0], [-5.118, 8.865, 0.0], [0.0, 0.0, 46.08]], "symbols": "S Ti S S Ti S S Ti S S Ti S S Ti S S Ti S S Ti S S Ti S S Ti S S Ti S S Ti S S Ti S S Ti S S Ti S S Ti S S Ti S S Ti S S Ti S S Ti S S Ti S S Ti S S Ti S S Ti S S Ti S S Ti S S Ti S S Ti S S Ti S S Ti S S Ti S S Ti S S Ti S S Ti S S Ti S S Ti S S Ti S Cu Cu Cu Al Cu Cu Cu Al Cu Cu Cu Al Cu Cu Cu Al Cu Cu Cu Al Cu Cu Cu Al Cu Cu Cu Al Cu Cu Cu Al Cu Cu Cu Al Cu Cu Cu Al Cu Cu Cu Al Cu Cu Cu Al Cu Cu Cu Al Cu Cu Cu Al Cu Cu Cu Al Cu Cu Cu Al Cu Cu Cu Al Cu Cu Cu Al Cu Cu Cu Al Cu Cu Cu Al Cu Cu Cu Al Cu Cu Cu Al Cu Cu Cu Al Cu Cu Cu Al", "substrate_atoms": 108, "positions_from_the_learned_potential_A": [[1.7, 0.98, 6.72], [5.11, 8.85, 8.13], [-0.0, 1.97, 9.54], [1.71, 0.98, 12.45], [0.0, 0.0, 13.86], [-0.0, 1.97, 15.26], [1.71, 0.98, 18.17], [0.0, 0.0, 19.58], [-0.0, 1.97, 20.99], [1.7, 0.99, 23.78], [0.02, 0.03, 25.16], [0.04, 1.96, 26.65], [-0.0, 3.93, 6.72], [8.53, 2.94, 8.13], [-1.71, 4.92, 9.54], [-0.0, 3.94, 12.45], [8.53, 2.96, 13.86], [-1.71, 4.93, 15.26], [-0.0, 3.94, 18.17], [8.53, 2.96, 19.58], [-1.71, 4.93, 20.99], [-0.04, 3.97, 23.87], [-1.69, 2.95, 25.25], [-1.69, 4.96, 26.81], [-1.71, 6.89, 6.72], [6.82, 5.9, 8.13], [-3.41, 7.88, 9.54], [-1.71, 6.9, 12.45], [6.82, 5.91, 13.86], [-3.41, 7.88, 15.26], [-1.71, 6.9, 18.17], [6.82, 5.91, 19.58], [-3.41, 7.88, 20.99], [-1.71, 6.87, 23.86], [6.8, 5.93, 25.25], [-3.41, 7.93, 26.64], [5.12, 0.98, 6.72], [-1.71, 8.85, 8.13], [3.41, 1.97, 9.54], [5.12, 0.98, 12.45], [3.41, -0.0, 13.86], [3.41, 1.97, 15.26], [5.12, 0.98, 18.17], [3.41, -0.0, 19.58], [3.41, 1.97, 20.99], [5.14, 1.01, 23.85], [3.42, 0.01, 25.17], [3.38, 1.96, 26.63], [3.41, 3.93, 6.72], [1.7, 2.94, 8.13], [1.7, 4.92, 9.54], [3.41, 3.94, 12.45], [1.71, 2.96, 13.86], [1.71, 4.93, 15.26], [3.41, 3.94, 18.17], [1.71, 2.96, 19.58], [1.71, 4.93, 20.99], [3.43, 3.97, 23.85], [1.7, 2.94, 25.15], [1.7, 4.92, 26.74], [1.7, 6.89, 6.72], [-0.0, 5.9, 8.13], [-0.0, 7.88, 9.54], [1.71, 6.9, 12.45], [-0.0, 5.91, 13.86], [-0.0, 7.88, 15.26], [1.71, 6.9, 18.17], [-0.0, 5.91, 19.58], [-0.0, 7.88, 20.99], [1.71, 6.9, 23.9], [-0.01, 5.95, 25.25], [-0.02, 7.9, 26.74], [8.53, 0.98, 6.72], [1.7, 8.85, 8.13], [6.82, 1.97, 9.54], [8.53, 0.98, 12.45], [6.82, -0.0, 13.86], [6.82, 1.97, 15.26], [8.53, 0.98, 18.17], [6.82, -0.0, 19.58], [6.82, 1.97, 20.99], [8.5, 1.01, 23.87], [6.79, 0.0, 25.25], [6.81, 1.96, 26.8], [6.82, 3.93, 6.72], [5.11, 2.94, 8.13], [5.12, 4.92, 9.54], [6.82, 3.94, 12.45], [5.12, 2.96, 13.86], [5.12, 4.93, 15.26], [6.82, 3.94, 18.17], [5.12, 2.96, 19.58], [5.12, 4.93, 20.99], [6.83, 3.95, 23.9], [5.1, 2.98, 25.24], [5.1, 4.95, 26.81], [5.12, 6.89, 6.72], [3.41, 5.9, 8.13], [3.41, 7.88, 9.54], [5.12, 6.9, 12.45], [3.41, 5.91, 13.86], [3.41, 7.88, 15.26], [5.12, 6.9, 18.17], [3.41, 5.91, 19.58], [3.41, 7.88, 20.99], [5.11, 6.88, 23.86], [3.44, 5.9, 25.26], [3.42, 7.9, 26.75], [3.03, 3.21, 39.26], [-2.08, 7.64, 39.26], [4.31, 1.0, 39.27], [1.75, 1.0, 39.36], [-0.81, 8.38, 37.18], [-3.37, 8.4, 37.18], [3.02, 1.73, 37.18], [5.58, 1.74, 37.19], [3.03, 3.21, 35.11], [-2.1, 7.65, 35.1], [4.3, 1.0, 35.11], [1.75, 1.0, 35.11], [-0.82, 8.39, 33.04], [-3.37, 8.39, 33.01], [3.02, 1.73, 33.01], [5.57, 1.74, 33.03], [3.04, 3.22, 30.93], [-2.09, 7.67, 30.94], [4.29, 0.98, 30.94], [1.74, 1.0, 30.91], [-0.78, 8.37, 28.89], [-3.37, 8.36, 28.87], [3.05, 1.76, 28.87], [5.58, 1.74, 28.92], [-0.81, 5.43, 39.26], [9.43, 1.0, 39.26], [0.48, 3.21, 39.27], [8.15, 3.21, 39.36], [0.47, 1.74, 37.18], [8.15, 1.75, 37.18], [-0.82, 3.95, 37.18], [1.74, 3.96, 37.19], [-0.81, 5.43, 35.11], [9.42, 1.0, 35.1], [0.46, 3.22, 35.11], [8.15, 3.21, 35.11], [0.46, 1.74, 33.01], [8.14, 1.74, 33.03], [-0.81, 3.95, 33.03], [1.74, 3.95, 33.02], [-0.81, 5.44, 30.96], [9.41, 1.01, 30.93], [0.45, 3.22, 30.93], [8.15, 3.22, 30.98], [0.44, 1.75, 28.87], [8.11, 1.75, 28.91], [-0.84, 3.98, 28.91], [1.74, 3.94, 28.9], [6.87, 1.0, 39.26], [1.75, 5.43, 39.26], [3.03, 7.65, 39.27], [0.47, 7.65, 39.36], [3.03, 6.17, 37.18], [0.47, 6.18, 37.18], [1.74, 8.38, 37.18], [4.3, 8.39, 37.19], [6.86, 1.0, 35.11], [1.74, 5.43, 35.1], [3.02, 7.65, 35.11], [0.47, 7.64, 35.11], [3.02, 6.17, 33.04], [0.47, 6.17, 33.04], [1.75, 8.39, 33.04], [4.3, 8.39, 33.02], [6.86, 0.99, 30.96], [1.75, 5.43, 30.95], [3.03, 7.65, 30.96], [0.47, 7.65, 31.0], [3.03, 6.17, 28.91], [0.49, 6.18, 28.93], [1.75, 8.36, 28.93], [4.32, 8.4, 28.9], [5.59, 7.64, 39.26], [5.59, 3.21, 39.26], [6.87, 5.43, 39.27], [4.31, 5.43, 39.36], [6.87, 3.95, 37.18], [4.31, 3.96, 37.18], [5.58, 6.16, 37.18], [-2.1, 6.18, 37.19], [5.58, 7.65, 35.11], [5.58, 3.21, 35.1], [6.86, 5.43, 35.11], [4.31, 5.43, 35.11], [6.86, 3.96, 33.04], [4.3, 3.95, 33.04], [5.58, 6.18, 33.04], [-2.1, 6.18, 33.03], [5.58, 7.64, 30.93], [5.57, 3.21, 30.97], [6.87, 5.45, 30.97], [4.31, 5.43, 30.99], [6.86, 3.95, 28.99], [4.33, 3.98, 28.91], [5.58, 6.13, 28.91], [-2.1, 6.18, 28.92]], "relaxed_positions_A": [[1.7, 0.98, 6.72], [5.11, 8.85, 8.13], [-0.0, 1.97, 9.54], [1.71, 0.98, 12.45], [0.0, 0.0, 13.86], [0.0, 1.97, 15.26], [1.71, 0.98, 18.17], [0.0, 0.0, 19.58], [0.0, 1.97, 20.99], [1.71, 0.99, 23.74], [0.02, 0.02, 25.13], [0.05, 1.95, 26.62], [-0.0, 3.93, 6.72], [8.53, 2.94, 8.13], [-1.71, 4.92, 9.54], [0.0, 3.94, 12.45], [8.53, 2.96, 13.86], [-1.71, 4.93, 15.26], [0.0, 3.94, 18.17], [8.53, 2.96, 19.58], [-1.71, 4.93, 20.99], [-0.05, 3.98, 23.86], [-1.68, 2.95, 25.23], [-1.69, 4.95, 26.82], [-1.71, 6.89, 6.72], [6.82, 5.9, 8.13], [-3.41, 7.88, 9.54], [-1.71, 6.9, 12.45], [6.82, 5.91, 13.86], [-3.41, 7.88, 15.26], [-1.71, 6.9, 18.17], [6.82, 5.91, 19.58], [-3.41, 7.88, 20.99], [-1.73, 6.87, 23.86], [6.8, 5.94, 25.27], [-3.43, 7.96, 26.63], [5.12, 0.98, 6.72], [-1.71, 8.85, 8.13], [3.41, 1.97, 9.54], [5.12, 0.98, 12.45], [3.41, 0.0, 13.86], [3.41, 1.97, 15.26], [5.12, 0.98, 18.17], [3.41, 0.0, 19.58], [3.41, 1.97, 20.99], [5.14, 1.03, 23.86], [3.42, 0.01, 25.15], [3.34, 1.96, 26.62], [3.41, 3.93, 6.72], [1.7, 2.94, 8.13], [1.7, 4.92, 9.54], [3.41, 3.94, 12.45], [1.71, 2.96, 13.86], [1.71, 4.93, 15.26], [3.41, 3.94, 18.17], [1.71, 2.96, 19.58], [1.71, 4.93, 20.99], [3.44, 3.97, 23.84], [1.71, 2.94, 25.12], [1.69, 4.91, 26.71], [1.7, 6.89, 6.72], [-0.0, 5.9, 8.13], [-0.0, 7.88, 9.54], [1.71, 6.9, 12.45], [0.0, 5.91, 13.86], [0.0, 7.88, 15.26], [1.71, 6.9, 18.17], [0.0, 5.91, 19.58], [0.0, 7.88, 20.99], [1.72, 6.9, 23.9], [-0.01, 5.97, 25.25], [-0.04, 7.91, 26.73], [8.53, 0.98, 6.72], [1.7, 8.85, 8.13], [6.82, 1.97, 9.54], [8.53, 0.98, 12.45], [6.82, 0.0, 13.86], [6.82, 1.97, 15.26], [8.53, 0.98, 18.17], [6.82, 0.0, 19.58], [6.82, 1.97, 20.99], [8.48, 1.02, 23.86], [6.78, -0.01, 25.25], [6.82, 1.96, 26.81], [6.82, 3.93, 6.72], [5.11, 2.94, 8.13], [5.12, 4.92, 9.54], [6.82, 3.94, 12.45], [5.12, 2.96, 13.86], [5.12, 4.93, 15.26], [6.82, 3.94, 18.17], [5.12, 2.96, 19.58], [5.12, 4.93, 20.99], [6.82, 3.95, 23.92], [5.09, 2.98, 25.26], [5.08, 4.95, 26.82], [5.12, 6.89, 6.72], [3.41, 5.9, 8.13], [3.41, 7.88, 9.54], [5.12, 6.9, 12.45], [3.41, 5.91, 13.86], [3.41, 7.88, 15.26], [5.12, 6.9, 18.17], [3.41, 5.91, 19.58], [3.41, 7.88, 20.99], [5.12, 6.87, 23.85], [3.44, 5.9, 25.26], [3.43, 7.91, 26.72], [3.02, 3.22, 39.31], [-2.1, 7.65, 39.32], [4.3, 1.0, 39.32], [1.74, 1.0, 39.41], [-0.82, 8.39, 37.23], [-3.38, 8.4, 37.24], [3.0, 1.74, 37.24], [5.56, 1.75, 37.24], [3.01, 3.22, 35.16], [-2.11, 7.65, 35.16], [4.29, 1.01, 35.16], [1.74, 1.0, 35.16], [-0.82, 8.39, 33.08], [-3.35, 8.39, 33.04], [3.03, 1.72, 33.04], [5.59, 1.73, 33.07], [3.03, 3.21, 30.96], [-2.1, 7.67, 30.95], [4.28, 0.99, 30.95], [1.73, 1.0, 30.92], [-0.78, 8.36, 28.88], [-3.37, 8.36, 28.85], [3.04, 1.74, 28.85], [5.58, 1.74, 28.93], [-0.82, 5.43, 39.31], [9.42, 1.0, 39.32], [0.46, 3.22, 39.32], [8.14, 3.22, 39.41], [0.45, 1.74, 37.23], [8.13, 1.75, 37.24], [-0.83, 3.95, 37.24], [1.72, 3.96, 37.24], [-0.83, 5.44, 35.16], [9.41, 1.0, 35.16], [0.45, 3.22, 35.16], [8.14, 3.22, 35.16], [0.47, 1.73, 33.05], [8.17, 1.72, 33.07], [-0.79, 3.94, 33.07], [1.76, 3.94, 33.06], [-0.81, 5.44, 31.01], [9.41, 1.0, 30.96], [0.46, 3.22, 30.96], [8.15, 3.21, 31.04], [0.42, 1.76, 28.85], [8.11, 1.75, 28.95], [-0.85, 3.97, 28.95], [1.74, 3.93, 28.9], [6.86, 1.0, 39.31], [1.74, 5.43, 39.32], [3.02, 7.65, 39.32], [0.46, 7.65, 39.41], [3.01, 6.17, 37.23], [0.46, 6.18, 37.24], [1.72, 8.39, 37.24], [4.28, 8.4, 37.24], [6.85, 1.0, 35.16], [1.73, 5.44, 35.16], [3.01, 7.66, 35.16], [0.46, 7.65, 35.16], [3.02, 6.17, 33.08], [0.48, 6.16, 33.08], [1.76, 8.38, 33.08], [4.32, 8.38, 33.06], [6.86, 0.99, 31.01], [1.74, 5.42, 31.0], [3.03, 7.66, 31.01], [0.47, 7.64, 31.05], [3.02, 6.17, 28.98], [0.48, 6.18, 28.98], [1.74, 8.36, 28.98], [4.31, 8.4, 28.9], [5.58, 7.65, 39.31], [5.58, 3.22, 39.32], [6.86, 5.43, 39.32], [4.3, 5.44, 39.41], [6.85, 3.96, 37.23], [4.29, 3.97, 37.24], [5.56, 6.17, 37.24], [-2.11, 6.18, 37.24], [5.57, 7.65, 35.16], [5.57, 3.22, 35.16], [6.85, 5.44, 35.16], [4.3, 5.43, 35.16], [6.86, 3.95, 33.07], [4.31, 3.94, 33.08], [5.6, 6.17, 33.08], [-2.08, 6.17, 33.07], [5.59, 7.64, 30.97], [5.56, 3.2, 31.0], [6.86, 5.46, 31.0], [4.31, 5.43, 31.05], [6.85, 3.96, 29.05], [4.32, 3.99, 28.93], [5.56, 6.14, 28.94], [-2.1, 6.17, 28.93]], "largest_force_eV_per_A": 0.017}, "notes_on_the_results": {"warnings": ["The Fermi level has reached r²SCAN's own conduction band, whose carriers hold it back, so the barriers are less sure. The edges are read just behind the relaxed atoms."]}, "run_times": ["structure search with the learned potential PET-MAD and D3 (204 atoms): 264 s on 16 vCPUs (AMD EPYC).", "r²SCAN+rVV10 potentials and edges of a bulk crystal in our DFT code (3 atoms): 9 s on 16 vCPUs (Intel Xeon).", "HSE06 band edges of a bulk crystal in our DFT code (3 atoms): 12 s on 16 vCPUs (Intel Xeon).", "r²SCAN+rVV10 relaxation of a slab in our DFT code, 3 runs (96 to 204 atoms): 33 to 693 s each on 16 vCPUs (AMD EPYC).", "r²SCAN+rVV10 single point of a slab in our DFT code (204 atoms): 345 s on 60 vCPUs (Intel Xeon).", "r²SCAN+rVV10 single point of a slab in our DFT code, 2 runs (96 to 108 atoms): 53 to 214 s each on 16 vCPUs (AMD EPYC)."]}